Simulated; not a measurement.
{"series": "Guests at the Σ5 (210)[001] symmetric tilt boundary of Rh (fcc)", "what_changes": "the guest", "about": "These values are gathered from the members' own records, and the series may have further members that aren't given here. A pair of members is compared in the methods that have both. The methods disagree on it if two put it in opposite orders, each by more than any stated margin, and it's otherwise too close to tell if one is within that margin. Signs are counted likewise. A percentage is null where the mean size is within the margin. Agreement between methods doesn't show that they're right.", "quantities": [{"quantity": "segregation energy, in eV: the guest's lowest form at the boundary less its lowest in the bulk, so negative where it's bound", "methods_and_checks": [{"for": ["H", "B", "C", "N", "O", "F", "Mg", "Al", "Si", "P", "S", "Cl", "Sc", "Ti", "Ni", "Cu", "Zn", "Ge", "Zr", "Nb", "Mo", "Ru", "Pd", "Ag", "In", "Sn", "Hf", "Ta", "W", "Pt"], "about": "r²SCAN relaxations, from a learned potential's search, with the other methods as single points on those structures, scaled to their own lattices. They're at 0 K, with one guest in a small periodic cell. In our tests on 14 cases in metals, twice the area moved the lowest segregation energy by 0.04 eV on average (6% of the mean size, and at most 0.20 eV), and the change in the work of separation by 0.05 eV on average (5% of the mean size, and at most 0.39 eV). Harder searches on other potentials found a form over 0.05 eV lower, in the bulk or at the boundary, in none of 40 random cases, and on the faces in 1 of 40. This sort missed its lab check, of segregation energies in metals. Differences between guests' enthalpies in one metal were off by 0.43 eV, or 139% of their measured size. The median of three of our higher-energy boundaries stood for a polycrystal. Ours is the lowest site's energy at 0 K, while a measurement is made hot, and averages over many sites."}, {"for": ["Cr", "Mn", "Co"], "about": "r²SCAN relaxations, from a learned potential's search, with the other methods as single points on those structures, scaled to their own lattices. They're at 0 K, with one guest in a small periodic cell. In our tests on 14 cases in metals, twice the area moved the lowest segregation energy by 0.04 eV on average (6% of the mean size, and at most 0.20 eV), and the change in the work of separation by 0.05 eV on average (5% of the mean size, and at most 0.39 eV). Harder searches on other potentials found a form over 0.05 eV lower, in the bulk or at the boundary, in none of 40 random cases, and on the faces in 1 of 40. This sort missed its lab check, of segregation energies in metals. Differences between guests' enthalpies in one metal were off by 0.43 eV, or 139% of their measured size. The median of three of our higher-energy boundaries stood for a polycrystal. Ours is the lowest site's energy at 0 K, while a measurement is made hot, and averages over many sites."}], "members": [{"member": "H", "r²SCAN": -0.46, "PBEsol": -0.47, "RPBE": -0.39}, {"member": "B", "r²SCAN": -1.2, "PBEsol": -1.27, "RPBE": -1.04}, {"member": "C", "r²SCAN": -1.05, "PBEsol": -1.09, "RPBE": -0.89}, {"member": "N", "r²SCAN": -1.19, "PBEsol": -1.23, "RPBE": -1.05}, {"member": "O", "r²SCAN": -1.5, "PBEsol": -1.65, "RPBE": -1.38}, {"member": "F", "r²SCAN": -1.38, "PBEsol": -1.39, "RPBE": -1.18}, {"member": "Mg", "r²SCAN": -0.43, "PBEsol": -0.53, "RPBE": -0.47}, {"member": "Al", "r²SCAN": -0.28, "PBEsol": -0.35, "RPBE": -0.28}, {"member": "Si", "r²SCAN": -0.92, "PBEsol": -0.95, "RPBE": -0.88}, {"member": "P", "r²SCAN": -1.89, "PBEsol": -1.9, "RPBE": -1.84}, {"member": "S", "r²SCAN": -1.81, "PBEsol": -1.75, "RPBE": -1.66}, {"member": "Cl", "r²SCAN": -1.57, "PBEsol": -1.59, "RPBE": -1.45}, {"member": "Sc", "r²SCAN": -0.55, "PBEsol": -0.63, "RPBE": -0.56}, {"member": "Ti", "r²SCAN": -0.07, "PBEsol": -0.08, "RPBE": -0.07}, {"member": "Cr", "r²SCAN": -0.09, "PBEsol": -0.28, "RPBE": -0.16}, {"member": "Mn", "r²SCAN": -0.1}, {"member": "Co", "r²SCAN": -0.26, "PBEsol": -0.27, "RPBE": -0.21}, {"member": "Ni", "r²SCAN": -0.19, "PBEsol": -0.25, "RPBE": -0.19}, {"member": "Cu", "r²SCAN": -0.21, "PBEsol": -0.27, "RPBE": -0.2}, {"member": "Zn", "r²SCAN": -0.25, "PBEsol": -0.32, "RPBE": -0.24}, {"member": "Ge", "r²SCAN": -0.84, "PBEsol": -0.87, "RPBE": -0.78}, {"member": "Zr", "r²SCAN": -0.63, "PBEsol": -0.7, "RPBE": -0.57}, {"member": "Nb", "r²SCAN": -0.11, "PBEsol": -0.17, "RPBE": -0.09}, {"member": "Mo", "r²SCAN": -0.07, "PBEsol": -0.05, "RPBE": -0.04}, {"member": "Ru", "r²SCAN": -0.07, "PBEsol": -0.05, "RPBE": -0.05}, {"member": "Pd", "r²SCAN": -0.42, "PBEsol": -0.4, "RPBE": -0.4}, {"member": "Ag", "r²SCAN": -0.81, "PBEsol": -0.79, "RPBE": -0.78}, {"member": "In", "r²SCAN": -0.76, "PBEsol": -0.84, "RPBE": -0.76}, {"member": "Sn", "r²SCAN": -0.6, "PBEsol": -0.69, "RPBE": -0.59}, {"member": "Hf", "r²SCAN": -0.46, "PBEsol": -0.56, "RPBE": -0.45}, {"member": "Ta", "r²SCAN": -0.1, "PBEsol": -0.12, "RPBE": -0.09}, {"member": "W", "r²SCAN": -0.07, "PBEsol": -0.08, "RPBE": -0.06}, {"member": "Pt", "r²SCAN": -0.29, "PBEsol": -0.28, "RPBE": -0.25}], "agreement": {"margin": 0.05, "PBEsol against r²SCAN": {"on_each_member's_sign": {"agree": 30, "disagree": 0, "too_close_to_tell": 2}, "on_each_pair's_order": {"agree": 444, "disagree": 1, "too_close_to_tell": 51}, "mean_difference": -0.0419, "mean_absolute_difference_as_percent_of_the_mean_size": 8.0, "mean_absolute_difference_in_changes_between_members_as_percent_of_their_mean_size": 9.6}, "RPBE against r²SCAN": {"on_each_member's_sign": {"agree": 30, "disagree": 0, "too_close_to_tell": 2}, "on_each_pair's_order": {"agree": 446, "disagree": 0, "too_close_to_tell": 50}, "mean_difference": 0.0462, "mean_absolute_difference_as_percent_of_the_mean_size": 8.4, "mean_absolute_difference_in_changes_between_members_as_percent_of_their_mean_size": 11.2}}}, {"quantity": "change in the ideal work of separation, in eV for each guest, when the boundary is parted into two free faces, with the guest in its lowest form on or just under either face", "methods_and_checks": [{"for": ["H", "B", "C", "N", "O", "F", "Mg", "Al", "Si", "P", "S", "Cl", "Sc", "Ti", "Ni", "Cu", "Zn", "Ge", "Zr", "Nb", "Mo", "Ru", "Pd", "Ag", "In", "Sn", "Hf", "Ta", "W", "Pt"], "about": "r²SCAN relaxations, from a learned potential's search, with the other methods as single points on those structures, scaled to their own lattices. They're at 0 K, with one guest in a small periodic cell. In our tests on 14 cases in metals, twice the area moved the lowest segregation energy by 0.04 eV on average (6% of the mean size, and at most 0.20 eV), and the change in the work of separation by 0.05 eV on average (5% of the mean size, and at most 0.39 eV). Harder searches on other potentials found a form over 0.05 eV lower, in the bulk or at the boundary, in none of 40 random cases, and on the faces in 1 of 40. This sort passed its lab check, of the sign of a guest's effect on cohesion in metals. Most of those measurements are loose, and the size of the change is unchecked."}, {"for": ["Cr", "Mn", "Co"], "about": "r²SCAN relaxations, from a learned potential's search, with the other methods as single points on those structures, scaled to their own lattices. They're at 0 K, with one guest in a small periodic cell. In our tests on 14 cases in metals, twice the area moved the lowest segregation energy by 0.04 eV on average (6% of the mean size, and at most 0.20 eV), and the change in the work of separation by 0.05 eV on average (5% of the mean size, and at most 0.39 eV). Harder searches on other potentials found a form over 0.05 eV lower, in the bulk or at the boundary, in none of 40 random cases, and on the faces in 1 of 40. This sort passed its lab check, of the sign of a guest's effect on cohesion in metals. Most of those measurements are loose, and the size of the change is unchecked."}], "members": [{"member": "H", "note": "In r²SCAN, on the faces, the cell without the guest is magnetic, which may be an artefact.", "r²SCAN": -0.43, "PBEsol": -0.33, "RPBE": -0.37}, {"member": "B", "note": "In r²SCAN, on the faces, the cell without the guest is magnetic, which may be an artefact.", "r²SCAN": 0.21, "PBEsol": 0.25, "RPBE": 0.27}, {"member": "C", "note": "In r²SCAN, on the faces, the cell without the guest is magnetic, which may be an artefact.", "r²SCAN": -0.27, "PBEsol": -0.22, "RPBE": -0.27}, {"member": "N", "note": "In r²SCAN, on the faces, the cell without the guest is magnetic, which may be an artefact.", "r²SCAN": -1.18, "PBEsol": -1.22, "RPBE": -1.21}, {"member": "O", "note": "In r²SCAN, on the faces, the cell without the guest is magnetic, which may be an artefact.", "r²SCAN": -1.9, "PBEsol": -2.1, "RPBE": -2.01}, {"member": "F", "note": "In r²SCAN, on the faces, the cell without the guest is magnetic, which may be an artefact.", "r²SCAN": -2.8, "PBEsol": -3.07, "RPBE": -2.95}, {"member": "Mg", "note": "In r²SCAN, on the faces, the cell without the guest is magnetic, which may be an artefact.", "r²SCAN": -0.75, "PBEsol": -0.94, "RPBE": -0.51}, {"member": "Al", "note": "In r²SCAN, on the faces, the cell without the guest is magnetic, which may be an artefact.", "r²SCAN": -0.11, "PBEsol": -0.2, "RPBE": 0.02}, {"member": "Si", "note": "In r²SCAN, on the faces, the cell without the guest is magnetic, which may be an artefact.", "r²SCAN": -0.23, "PBEsol": -0.25, "RPBE": -0.14}, {"member": "P", "note": "In r²SCAN, on the faces, the cell without the guest is magnetic, which may be an artefact.", "r²SCAN": -0.74, "PBEsol": -0.72, "RPBE": -0.59}, {"member": "S", "note": "In r²SCAN, on the faces, the cell without the guest is magnetic, which may be an artefact.", "r²SCAN": -1.98, "PBEsol": -1.99, "RPBE": -1.89}, {"member": "Cl", "note": "In r²SCAN, on the faces, the cell without the guest is magnetic, which may be an artefact.", "r²SCAN": -3.83, "PBEsol": -3.7, "RPBE": -3.65}, {"member": "Sc", "note": "In r²SCAN, on the faces, the cell without the guest is magnetic, which may be an artefact.", "r²SCAN": -0.31, "PBEsol": -0.48, "RPBE": -0.13}, {"member": "Ti", "note": "In r²SCAN, on the faces, the cell without the guest is magnetic, which may be an artefact.", "r²SCAN": -0.22, "PBEsol": -0.2, "RPBE": -0.2}, {"member": "Cr", "note": "In r²SCAN, on the faces, the cell without the guest is magnetic, which may be an artefact.", "r²SCAN": -0.11, "PBEsol": 0.11, "RPBE": 0.0}, {"member": "Mn", "r²SCAN": -0.5}, {"member": "Co", "note": "In r²SCAN, on the faces, the cell without the guest is magnetic, which may be an artefact.", "r²SCAN": -0.17, "PBEsol": 0.05, "RPBE": 0.04}, {"member": "Ni", "note": "In r²SCAN, on the faces, the cell without the guest is magnetic, which may be an artefact.", "r²SCAN": -0.22, "PBEsol": -0.18, "RPBE": -0.15}, {"member": "Cu", "note": "In r²SCAN, on the faces, the cell without the guest is magnetic, which may be an artefact.", "r²SCAN": -0.55, "PBEsol": -0.62, "RPBE": -0.55}, {"member": "Zn", "note": "In r²SCAN, on the faces, the cell without the guest is magnetic, which may be an artefact.", "r²SCAN": -0.67, "PBEsol": -0.78, "RPBE": -0.65}, {"member": "Ge", "note": "In r²SCAN, on the faces, the cell without the guest is magnetic, which may be an artefact.", "r²SCAN": -0.8, "PBEsol": -0.85, "RPBE": -0.7}, {"member": "Zr", "note": "In r²SCAN, on the faces, the cell without the guest is magnetic, which may be an artefact.", "r²SCAN": 0.14, "PBEsol": 0.02, "RPBE": 0.3}, {"member": "Nb", "note": "In r²SCAN, on the faces, the cell without the guest is magnetic, which may be an artefact.", "r²SCAN": -0.19, "PBEsol": -0.12, "RPBE": -0.19}, {"member": "Mo", "note": "In r²SCAN, on the faces, the cell without the guest is magnetic, which may be an artefact.", "r²SCAN": -0.15, "PBEsol": -0.17, "RPBE": -0.16}, {"member": "Ru", "note": "In r²SCAN, on the faces, the cell without the guest is magnetic, which may be an artefact.", "r²SCAN": 0.02, "PBEsol": 0.0, "RPBE": 0.01}, {"member": "Pd", "note": "In r²SCAN, on the faces, the cell without the guest is magnetic, which may be an artefact.", "r²SCAN": -0.38, "PBEsol": -0.42, "RPBE": -0.4}, {"member": "Ag", "note": "In r²SCAN, on the faces, the cell without the guest is magnetic, which may be an artefact.", "r²SCAN": -0.88, "PBEsol": -0.94, "RPBE": -0.89}, {"member": "In", "note": "In r²SCAN, on the faces, the cell without the guest is magnetic, which may be an artefact.", "r²SCAN": -0.95, "PBEsol": -1.08, "RPBE": -0.85}, {"member": "Sn", "note": "In r²SCAN, on the faces, the cell without the guest is magnetic, which may be an artefact.", "r²SCAN": -1.28, "PBEsol": -1.35, "RPBE": -1.13}, {"member": "Hf", "note": "In r²SCAN, on the faces, the cell without the guest is magnetic, which may be an artefact.", "r²SCAN": 0.13, "PBEsol": 0.24, "RPBE": 0.16}, {"member": "Ta", "note": "In r²SCAN, on the faces, the cell without the guest is magnetic, which may be an artefact.", "r²SCAN": -0.21, "PBEsol": -0.19, "RPBE": -0.19}, {"member": "W", "note": "In r²SCAN, on the faces, the cell without the guest is magnetic, which may be an artefact.", "r²SCAN": -0.21, "PBEsol": -0.19, "RPBE": -0.2}, {"member": "Pt", "note": "In r²SCAN, on the faces, the cell without the guest is magnetic, which may be an artefact.", "r²SCAN": -0.1, "PBEsol": -0.12, "RPBE": -0.18}], "agreement": {"margin": 0.05, "PBEsol against r²SCAN": {"on_each_member's_sign": {"agree": 28, "disagree": 1, "too_close_to_tell": 3}, "on_each_pair's_order": {"agree": 432, "disagree": 9, "too_close_to_tell": 55}, "mean_difference": -0.02, "mean_absolute_difference_as_percent_of_the_mean_size": 12.5, "mean_absolute_difference_in_changes_between_members_as_percent_of_their_mean_size": 14.7}, "RPBE against r²SCAN": {"on_each_member's_sign": {"agree": 28, "disagree": 0, "too_close_to_tell": 4}, "on_each_pair's_order": {"agree": 426, "disagree": 9, "too_close_to_tell": 61}, "mean_difference": 0.055, "mean_absolute_difference_as_percent_of_the_mean_size": 11.8, "mean_absolute_difference_in_changes_between_members_as_percent_of_their_mean_size": 12.3}}}]}